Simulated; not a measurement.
{"series": "Pairs of Al on a site of Mg with a defect on a site of O in rock-salt MgO, at the charge +2", "what_changes": "the partner", "about": "These values are gathered from the members' own records, and the series may have further members that aren't given here. A pair of members is compared in the methods that have both. The methods disagree on it if two put it in opposite orders, each by more than any stated margin, and it's otherwise too close to tell if one is within that margin. Signs are counted likewise. A percentage is null where the mean size is within the margin. Agreement between methods doesn't show that they're right.", "quantities": [{"quantity": "the relaxation volume with the Fermi level tied to the conduction band's edge, in Å³", "methods_and_checks": ["Plane-wave PAW DFT, from supercells' stresses, with each method on its own lattice. Against measurements, and as a share of their mean size, HSE06 missed the volumes of 12 dopants in Si, Ge, GaAs and diamond by 20% on average, the pressure shifts of 16 levels in Si, Ge, GaAs and InP by 19%, and the traceless dipoles of 6 defects in Si and diamond by 26%, with every clear sign right. Most of those levels' shifts are largely the band's own. No other host was checked, and so no oxide or nitride."], "members": [{"member": "F on a site of O", "note": "In the search this pair lay above its separated parts at every Fermi level, so it isn't bound, and would last only while they can't move.", "HSE06": 21.8, "DD-r²SCAN": 21.4, "r²SCAN": 21.0}, {"member": "N on a site of O", "note": "In the search this pair lay above its separated parts at every Fermi level, so it isn't bound, and would last only while they can't move.", "HSE06": 23.4, "DD-r²SCAN": 23.6, "r²SCAN": 22.2}], "agreement": {"margin": 0.7, "all methods": {"on_each_member's_sign": {"agree": 2, "disagree": 0}, "on_each_pair's_order": {"agree": 1, "disagree": 0}}, "DD-r²SCAN against HSE06": {"on_each_member's_sign": {"agree": 2, "disagree": 0}, "on_each_pair's_order": {"agree": 1, "disagree": 0}, "mean_difference": -0.1, "mean_absolute_difference_as_percent_of_the_mean_size": 1.3, "mean_absolute_difference_in_changes_between_members_as_percent_of_their_mean_size": 37.5}, "r²SCAN against HSE06": {"on_each_member's_sign": {"agree": 2, "disagree": 0}, "on_each_pair's_order": {"agree": 1, "disagree": 0}, "mean_difference": -1.0, "mean_absolute_difference_as_percent_of_the_mean_size": 4.4, "mean_absolute_difference_in_changes_between_members_as_percent_of_their_mean_size": 25.0}}}]}